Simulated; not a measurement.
{"formula": "BiOAt", "space_group": "P4/nmm", "property": "band gap", "method": {"name": "HSE06, without phonons or spin–orbit coupling, but for the values that name the coupling", "program": "dft", "known_error": "In our tests on 56 compounds of Tl, Pb or Bi, HSE06 without spin–orbit coupling missed the measured gap by 0.5 eV on average, and was usually too wide."}, "notes": ["HSE06's band edges were sought on its k-mesh, at points where the ground state's bands lie at or near their edges, and where its own levels pointed to a narrower gap. So a place that symmetry doesn't fix is usually taken from those bands, and is only rough.", "The change that spin–orbit coupling makes to the gap is from HSE06 made self-consistent with it.", "The gap with the coupling is the one to compare with measurement.", "In our tests on 16 gaps under 4 eV, HSE06 with the coupling was 0.2 eV narrower than measured on average, and it can be 1 eV narrower in an ionic crystal.", "Coordinates of k are in the reciprocal axes of the conventional cell.", "The remaining notes are on the crystal's structure and ground state.", "Nearly all the compounds of At from which the hull is built are copies of like elements' compounds, so a missing competing phase is likelier than usual.", "Spin–orbit coupling, left out unless a result names it, is strong in At. In our r²SCAN tests it raised four astatides' formation energies by 0.2 eV per At atom, lowered KAtF₄'s by as much, and narrowed the astatides' gaps by up to 0.9 eV.", "The ground state's two gaps alone don't show whether spin–orbit coupling has inverted the bands."], "caution": "Some of these results are doubtful; see the notes after them.", "values": {"band_gap_eV": 1.52, "gap_type": "indirect", "valence_top_at": "near k = (0.42, 0, 0.45)", "conduction_bottom_at": "Γ", "least_direct_gap_eV": 2.0, "least_direct_gap_at": "near k = (0, 0, 0.33)", "band_gap_with_spin_orbit_eV": 0.69, "least_direct_gap_with_spin_orbit_eV": 0.74}, "structure": {"origin_choice": 2, "cell": {"a": 4.024, "c": 9.531}, "sites": [["Bi", "2c", 0.25, 0.25, 0.1265], ["O", "2a", 0.75, 0.25, 0], ["At", "2c", 0.25, 0.25, 0.6687]], "relaxed_in": "r²SCAN+rVV10", "starting_structure": "a guess, made by putting other elements into another crystal's structure, with its cell estimated from like compounds, by learned potentials and a fit to DFT's volumes"}, "ground_state": {"method": "r²SCAN+rVV10", "program": "dft", "energy_above_hull_meV_per_atom": 0, "band_gap_eV": 1.18, "band_gap_with_spin_orbit_eV": 0.44, "magnetic_order": "none"}, "notes_on_the_results": {"notes": ["In so narrow a gap the coupling may have inverted the bands, which this calculation doesn't check."]}, "run_times": {"this_property": ["HSE06 single point with band energies (6 atoms, 147 k-points, bands at 4 k-points): 22 s on 16 vCPUs (AMD EPYC).", "HSE06+SOC single point with band energies (6 atoms, 147 k-points, bands at 3 k-points): 6.9 min on 16 vCPUs (Intel Xeon).", "Together these used 1.9 vCPU-hours."]}}